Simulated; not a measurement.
{"formula": "Sr2Bi2O7", "space_group": "Imma", "property": "Bader charges", "method": {"name": "r²SCAN, with Bader's analysis of the density", "program": "our DFT code", "known_error": "In our tests on over 100 crystals, our DFT code's and VASP's mean charges of an element differed by 0.01 e in the median, and by about 0.3 e at most, in perchlorates, where our DFT code's match a calculation with all the electrons."}, "notes": ["Sites are numbered by element in the order of the structure's list, and are given only where an element's atoms differ by 0.05 e or more.", "A Bader charge is not an oxidation state: in a salt it's usually smaller, and in an alloy it also counts how the atoms share the space.", "Our own script averages the atoms' charges, and gives any maximum of the density on a bond between two like atoms of a non-metal or metalloid to those atoms.", "The values leave out spin–orbit coupling."], "structure": {"cell": {"a": 7.813, "b": 10.811, "c": 7.893}, "sites": [["Sr", "4a", 0, 0, 0], ["Sr", "4c", 0.25, 0.25, 0.25], ["Bi", "4b", 0, 0, 0.5], ["Bi", "4d", 0.25, 0.25, 0.75], ["O", "4e", 0, 0.25, 0.8527], ["O", "8h", 0, 0.0948, 0.2746], ["O", "16j", 0.2114, 0.1186, 0.5599]], "relaxed_in": "r²SCAN", "starting_structure": "a guess, made by putting other elements into another crystal's structure, and relaxing or resizing it with learned potentials"}, "values": {"mean_charges_e": {"Sr": 1.65, "Bi": 2.62, "O": -1.22}, "charges_of_unlike_sites_e": {"O1": -1.2, "O2": -1.26, "O3": -1.2}, "mean_basin_volumes_Å3": {"Sr": 17.1, "Bi": 12.9, "O": 15.2}}, "ground_state": {"method": "r²SCAN", "program": "our DFT code", "energy_above_hull_meV_per_atom": 0, "magnetic_order": "none"}, "notes_on_the_results": {"notes": ["The remaining notes are on the crystal's structure and ground state.", "At its size, the gap in r²SCAN is typically 20 to 40% too narrow, by our tests, and can be under half the real one."]}, "run_times": {"this_property": ["Our DFT code, r²SCAN single point with Bader charges (22 atoms, 5×5×5 k-mesh): 27 s on 4 vCPUs (Intel Xeon)."]}}